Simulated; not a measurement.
{"material": "P6₃/mmc InGaO₃(0001) on R-3m Th₃N₄(0001)", "family": "junctions of semiconductors and insulators", "design": {"substrate": "Th3N4", "film": "InGaO3", "fit": 1}, "method": "One abrupt interface between two stoichiometric slabs in vacuum, at 0 K, with the film strained to the substrate. Indices are on the axes of each space group's standard setting. Each crystal was relaxed beforehand in r²SCAN+rVV10 in VASP. The learned potential PET-MAD ranked its faces and endings, and with D3 chose the arrangement, and but for magnetic metals and some other magnets set the film's thinning and inner displacements and each slab's far face, which DFT holds as they are. r²SCAN+rVV10 in our DFT code (PAW, 480 eV, dipole correction) relaxed up to 6 Å on each side of the interface, and the same atoms of each slab alone, for up to three pairs of endings. The values are those of the pair with the highest work of separation less the cost of its two cuts, which is the potential's less what the bare slabs gain in DFT. Band edges are those of the unstrained bulk crystals in HSE06, plus any spin–orbit shift from r²SCAN in VASP, lined up by the atoms' potentials in each slab's middle, and followed to the interface along any field there.", "check_against_measurements": {"summary": "The valence offsets were compared with published measurements on 103 pairs, whatever face was measured, and the conduction offsets on 40, many of them derived from measured gaps. They were 0.91 and 0.93 eV off (root mean square). Half of the valence offsets were within 0.38 eV, but 19 missed by over 1 eV, and the worst by 3.9 eV. Sorted afterwards, those with a face that is said to be made neutral by a partly filled plane, or with a warning of a field, did no better than predicting no change, and those with a gap of over 6 eV were about 1.2 eV off. The work and the dipole are unchecked. About a fifth of the library was added after this comparison: most of its magnets, ordered alloys and semimetals, every crystal of over 24 atoms, and those with Pr, Nd or a noble gas.", "properties": {"valence offset": {"bar": "missed, with a mean error in a change of 0.92 eV, against a bar of 0.35 and 1.76 for predicting no change", "least_change_taken_as_resolved": "0.95 eV"}, "conduction offset": {"bar": "missed, with a mean error in a change of 0.70 eV, against a bar of 0.35 and 1.42 for predicting no change", "least_change_taken_as_resolved": "0.95 eV"}}}, "known_limit": "Our DFT code often warns that a k-mesh, which is shifted off Γ, lacks the crystal's symmetry. For 107 bulk crystals with that warning, the HSE06 gaps were within 0.1 eV of VASP's. Its effect on the slabs is untested.", "warnings": ["Nothing tests how far the two crystals would react in time, or whether this interface could be grown. Other faces, endings or oxygen contents can give very different values."], "caution": "Some of these results are doubtful; see the notes after them.", "substrate": {"formula": "Th3N4", "space_group": "R-3m", "lattice_lengths_A": [3.872, 3.872, 27.299], "face": "(0001)", "cells_in_the_ending": 1, "outer_planes_before_relaxing": "N, Th at 0.6 Å, N at 2.4 Å", "on_the_relaxed_bare_face": "each element's outermost atom lies at a depth of 0.0 Å for N and 0.5 Å for Th", "hse06_gap_eV": 2.23, "r2scan_rvv10_gap_without_spin_orbit_coupling_eV": 1.74, "spin_orbit_coupling_included": true, "bare_ionisation_energy_eV": 4.82, "bare_electron_affinity_eV": 2.59}, "film": {"formula": "InGaO3", "space_group": "P6_3/mmc", "lattice_lengths_A": [3.322, 3.322, 12.027], "face": "(0001)", "cells_in_the_ending": 2, "outer_planes_before_relaxing": "GaO, O₂ at 2.0 Å", "on_the_relaxed_bare_face": "each element's outermost atom lies at a depth of 0.0 Å for O, 0.7 Å for Ga and 3.5 Å for In", "note": "The lattice lengths are the unstrained crystal's, and the bare levels the strained film's.", "hse06_gap_eV": 3.3, "r2scan_rvv10_gap_without_spin_orbit_coupling_eV": 2.19, "spin_orbit_coupling_included": true, "bare_ionisation_energy_eV": 7.85, "bare_electron_affinity_eV": 4.56}, "fit": "4 cells of InGaO₃(0001) on 3 of Th₃N₄(0001), with [2-1-10] along [10-10], in 39.0 Å² and 102 atoms; the film is strained by +1.0% and +1.0% in the plane and −0.8% along its normal", "values": {"valence_offset_eV": -3.3, "conduction_offset_eV": -2.23, "work_of_separation_J_per_m2": 1.46, "shortest_distance_across_A": 1.87, "interface_dipole_eV": -0.26, "alignment": "staggered (type II), with the lower conduction edge in InGaO₃ and the higher valence edge in Th₃N₄"}, "standard_errors": {"valence_offset_eV": 0.2, "conduction_offset_eV": 0.2, "interface_dipole_eV": 0.2}, "definitions": {"valence_offset_eV": "The film's valence edge less the substrate's.", "conduction_offset_eV": "The film's conduction edge less the substrate's.", "work_of_separation_J_per_m2": "The energy to part the interface into two relaxed slabs, with the film still strained.", "shortest_distance_across_A": "The shortest distance between an atom of the substrate and one of the film.", "interface_dipole_eV": "How far joining raises the film's levels against the substrate's, from where a common vacuum level puts them.", "standard_errors": "Rough allowances for tied endings, a field in a slab, charge in r²SCAN's bands or a semimetal's gap on the k-mesh. They aren't statistical, and leave out the method's own error."}, "search": ["the learned potential PET-MAD, with D3's dispersion, relaxed 32 placings, and has a work of separation of 1.75 J/m² for this one", "Th₃N₄ ends, before relaxing and in one cell of its face, in N, Th at 0.6 Å, N at 2.4 Å", "InGaO₃(0001) is made neutral by a partly filled outer plane, and ends, before relaxing and in 2 cells of its face, in GaO, O₂ at 2.0 Å"], "other_endings": [], "bonding": "shortest distance across 1.87 Å (Ga–N, the film's atom first); contacts within 1.17 times their covalent radii and 0.7 Å of both atoms' shortest: Ga–N 2.6 per nm² at 1.87 Å, O–Th 7.7 per nm² at 2.38–3.07 Å", "structure": {"cell_A": [[0.0, 6.707, 0.0], [-5.808, -3.353, 0.0], [0.0, 0.0, 50.4]], "symbols": "N Th N Th N Th N N Th N Th N Th N N Th N Th N Th N N Th N Th N Th N N Th N Th N Th N N Th N Th N Th N Ga O O O In In O O Ga O Ga O O O In In O O Ga O Ga O O O In In O O O Ga Ga O O O In In O O Ga O Ga O O O In In O O Ga O Ga O O O In In O O O Ga", "substrate_atoms": 42, "positions_from_the_learned_potential_A": [[-1.95, 1.1, 6.88], [-3.89, 2.22, 7.45], [-1.93, 3.35, 9.27], [-1.95, 1.11, 10.48], [-3.87, 2.24, 11.66], [-1.94, 3.35, 13.51], [-1.94, 1.12, 14.08], [-1.94, 3.35, 15.96], [-1.94, 1.12, 16.53], [-3.87, 2.24, 18.38], [-3.88, 0.01, 19.56], [-2.43, 1.4, 20.94], [-3.93, 2.11, 22.68], [-3.89, -0.06, 23.24], [-3.89, 4.46, 6.88], [-0.02, 2.22, 7.45], [-3.87, -0.0, 9.27], [-3.89, 4.46, 10.48], [-5.81, -1.12, 11.66], [-3.87, -0.0, 13.51], [-3.87, -2.24, 14.08], [-3.87, -0.0, 15.96], [-3.87, -2.24, 16.53], [-0.0, 2.24, 18.38], [-5.77, 3.3, 19.62], [-3.53, -2.0, 20.82], [-5.79, -1.1, 22.5], [-0.01, 0.03, 21.87], [-0.02, 4.46, 6.88], [-1.95, 5.57, 7.45], [-5.8, 3.35, 9.27], [-0.01, 4.46, 10.48], [-1.94, -1.12, 11.66], [-0.0, -0.0, 13.51], [-5.81, 1.12, 14.08], [-0.0, -0.0, 15.96], [-0.0, 4.47, 16.53], [-1.94, -1.12, 18.38], [-1.97, 3.36, 19.57], [-0.03, 4.1, 20.84], [-2.03, -1.12, 22.58], [-2.1, 3.36, 23.49], [-2.84, -1.21, 42.84], [-2.91, 3.82, 43.52], [-5.31, -2.88, 40.96], [-2.49, -1.21, 41.05], [-0.46, 2.15, 40.01], [-3.45, 3.82, 39.87], [-4.36, 2.14, 38.88], [-1.5, 3.82, 38.95], [-4.38, 2.15, 36.97], [-0.51, 2.15, 36.96], [-1.48, 3.82, 36.97], [-3.41, 3.82, 36.96], [-4.38, 2.14, 35.02], [-1.48, 3.82, 35.02], [-0.51, 2.15, 33.98], [-3.41, 3.82, 33.98], [-5.35, -2.88, 32.95], [-2.44, -1.21, 32.95], [-5.35, -2.88, 31.0], [-0.51, 2.15, 31.0], [-2.44, -1.21, 31.0], [-3.41, 3.82, 31.0], [-5.34, -2.87, 29.09], [-2.43, -1.25, 29.04], [-0.48, 2.15, 28.08], [-3.45, 3.86, 27.94], [-4.65, 2.53, 26.73], [-1.43, 3.76, 26.87], [-0.26, 1.72, 24.74], [-1.13, 3.55, 25.07], [-2.84, 2.15, 42.84], [-2.91, 0.47, 43.52], [-5.31, 0.47, 40.96], [-2.49, 2.14, 41.05], [-0.46, 5.5, 40.01], [-3.45, 0.47, 39.87], [-4.36, -1.21, 38.88], [-1.5, 0.47, 38.95], [-4.38, -1.21, 36.97], [-0.51, 5.5, 36.96], [-1.48, 0.47, 36.97], [-3.41, 0.47, 36.96], [-4.38, -1.21, 35.02], [-1.48, 0.47, 35.02], [-0.51, 5.5, 33.98], [-3.41, 0.47, 33.98], [-5.35, 0.47, 32.95], [-2.44, 2.15, 32.95], [-5.35, 0.47, 31.0], [-0.51, 5.5, 31.0], [-2.44, 2.15, 31.0], [-3.41, 0.47, 31.0], [-5.31, 0.5, 29.04], [-2.51, 2.13, 28.92], [-0.49, 5.5, 28.21], [-3.38, 0.41, 27.96], [-4.4, -1.16, 27.03], [-1.39, 0.4, 26.97], [-0.42, 5.34, 24.47], [-0.1, 0.1, 25.61]], "relaxed_positions_A": [[-1.95, 1.1, 6.88], [-3.89, 2.22, 7.45], [-1.93, 3.35, 9.27], [-1.95, 1.11, 10.48], [-3.87, 2.24, 11.66], [-1.94, 3.35, 13.51], [-1.94, 1.12, 14.08], [-1.94, 3.35, 15.96], [-1.94, 1.12, 16.53], [-3.87, 2.24, 18.38], [-3.87, -0.0, 19.55], [-2.27, 1.33, 20.89], [-3.88, 2.1, 22.61], [-3.86, -0.06, 23.21], [-3.89, 4.46, 6.88], [-0.02, 2.22, 7.45], [-3.87, -0.0, 9.27], [-3.89, 4.46, 10.48], [-5.81, -1.12, 11.66], [-3.87, 0.0, 13.51], [-3.87, -2.24, 14.08], [-3.87, 0.0, 15.96], [-3.87, -2.24, 16.53], [0.0, 2.24, 18.38], [-5.78, 3.32, 19.66], [-3.59, -2.07, 20.82], [-5.77, -1.11, 22.51], [0.01, 0.01, 22.02], [-0.02, 4.46, 6.88], [-1.95, 5.57, 7.45], [-5.8, 3.35, 9.27], [-0.01, 4.46, 10.48], [-1.94, -1.12, 11.66], [0.0, 0.0, 13.51], [-5.81, 1.12, 14.08], [0.0, 0.0, 15.96], [0.0, 4.47, 16.53], [-1.94, -1.12, 18.38], [-1.95, 3.35, 19.55], [-0.02, 4.16, 20.84], [-1.99, -1.15, 22.57], [-2.11, 3.34, 23.52], [-2.85, -1.2, 42.86], [-2.91, 3.83, 43.55], [-5.31, -2.87, 40.98], [-2.5, -1.2, 41.08], [-0.46, 2.15, 40.04], [-3.46, 3.83, 39.89], [-4.37, 2.15, 38.9], [-1.5, 3.83, 38.97], [-4.39, 2.16, 36.99], [-0.52, 2.15, 36.99], [-1.48, 3.83, 36.99], [-3.42, 3.83, 36.99], [-4.39, 2.15, 35.04], [-1.48, 3.83, 35.04], [-0.51, 2.15, 34.01], [-3.42, 3.83, 34.01], [-5.36, -2.87, 32.97], [-2.45, -1.2, 32.97], [-5.36, -2.87, 31.02], [-0.51, 2.16, 31.02], [-2.45, -1.2, 31.02], [-3.42, 3.83, 31.02], [-5.35, -2.86, 29.13], [-2.44, -1.22, 29.08], [-0.48, 2.15, 28.08], [-3.44, 3.87, 27.97], [-4.66, 2.53, 26.79], [-1.44, 3.77, 26.92], [-0.24, 1.74, 24.82], [-1.13, 3.53, 25.1], [-2.85, 2.16, 42.86], [-2.91, 0.48, 43.55], [-5.31, 0.48, 40.98], [-2.5, 2.15, 41.08], [-0.46, 5.51, 40.04], [-3.46, 0.48, 39.89], [-4.37, -1.2, 38.9], [-1.5, 0.48, 38.97], [-4.39, -1.2, 36.99], [-0.52, 5.51, 36.99], [-1.48, 0.48, 36.99], [-3.42, 0.48, 36.99], [-4.39, -1.2, 35.04], [-1.48, 0.48, 35.04], [-0.51, 5.51, 34.01], [-3.42, 0.48, 34.01], [-5.36, 0.48, 32.97], [-2.45, 2.16, 32.97], [-5.36, 0.48, 31.02], [-0.51, 5.51, 31.02], [-2.45, 2.16, 31.02], [-3.42, 0.48, 31.02], [-5.32, 0.51, 29.08], [-2.51, 2.14, 28.98], [-0.5, 5.5, 28.22], [-3.39, 0.45, 27.95], [-4.39, -1.14, 27.07], [-1.39, 0.41, 27.01], [-0.45, 5.3, 24.57], [-0.12, 0.09, 25.61]], "largest_force_eV_per_A": 0.059}, "notes_on_the_results": {"warnings": ["The slab of InGaO₃ carries a field, by which its levels are put 0.33 eV lower at the interface than in its middle. The values are less sure for that.", "InGaO₃'s bare levels, and so the dipole, are those of its partly filled plane, and may be far from a real surface's. So may the line-up, where the crystals hardly bond.", "In r²SCAN's narrower gaps the two crystals' bands overlap, so charge that passes between them may make the offsets too small.", "The joined cell has rearranged, moving an atom of Ga in InGaO₃ by 1.5 Å, and another search could end elsewhere."]}, "run_times": ["structure search with the learned potential PET-MAD and D3 (102 atoms): 174 s on 16 vCPUs (Intel Xeon).", "r²SCAN+rVV10 potentials and edges of a bulk crystal in our DFT code, 2 runs (7 to 10 atoms): 6 s each on 16 vCPUs (AMD EPYC).", "HSE06 band edges of a bulk crystal in our DFT code, 2 runs (7 to 10 atoms): 7 to 8 s each on 16 vCPUs (AMD EPYC).", "r²SCAN+rVV10 relaxation of a slab in our DFT code, 3 runs (42 to 102 atoms): 86 to 491 s each on 16 vCPUs (Intel Xeon).", "r²SCAN+rVV10 single point of a slab in our DFT code, 3 runs (42 to 102 atoms): 28 to 139 s each on 16 vCPUs (AMD EPYC, Intel Xeon)."]}